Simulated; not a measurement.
{"material": "Pm-3m Fe₄N(111) on R-3c Al₂O₃(01-12)", "family": "metals on semiconductors and insulators", "design": {"substrate": "Al2O3", "film": "Fe4N", "fit": 1}, "method": "One abrupt interface between two stoichiometric slabs in vacuum, at 0 K, with the film strained to the substrate. Indices are on the axes of each space group's standard setting. Each crystal was relaxed beforehand in r²SCAN+rVV10 in VASP. The learned potential PET-MAD ranked its faces and endings, and with D3 chose the arrangement, and but for magnetic metals and some other magnets set the film's thinning and inner displacements and each slab's far face, which DFT holds as they are. r²SCAN+rVV10 in our DFT code (PAW, 480 eV, dipole correction) relaxed up to 6 Å on each side of the interface, and the same atoms of each slab alone, for up to three pairs of endings. The values are those of the pair with the highest work of separation less the cost of its two cuts, which is the potential's less what the bare slabs gain in DFT. Band edges are those of the unstrained bulk crystals in HSE06, plus any spin–orbit shift from r²SCAN in VASP, lined up by the atoms' potentials in each slab's middle, and followed to the interface along any field there.", "check_against_measurements": {"summary": "The barriers were compared with published measurements on 249 pairs, whatever face was measured and with a pair's two barriers related by its measured gap, and were 0.45 eV off for electrons and 0.53 for holes (root mean square), with the largest misses on wide gaps. Their differences between two substrates under one metal beat predicting none, though for electrons only narrowly without the gaps of over 5 eV, but those between two metals on one substrate didn't: they were 0.44 eV off against 0.38, though 70% of those measured at 0.2 eV or more had the right sign. The works were compared with those of 62 pairs, mostly from liquid drops on ceramics or glass and then raised by 28% (the median by which the solid metals' calculated surface energies exceed their liquids' measured surface tensions), and were 0.76 J/m² too high on average, most of all on nitrides, SiC and diamond, and their differences were worse than predicting none (1.04 against 0.54 J/m²). The dipole is unchecked. Where two metals' barriers were calculated to differ by 0.65 eV or more, the measured difference was typically a third of that, so a ranking of metals is the calculation's, and may not hold in real contacts. The 25 electron barriers that were calculated at 0.6 eV or less, with 1.5 eV or more for holes, were 0.5 eV too low on average. About a fifth of the library was added after this comparison: most of its magnets, ordered alloys and semimetals, every crystal of over 24 atoms, and those with Pr, Nd or a noble gas. Eleven electron barriers with those metals, seven of them Cr's, were then 0.77 eV off, or 0.43 without Cr on BN, which was 2.2 eV too low. Three more were stopped unfinished.", "properties": {"electron barrier": {"bar": "missed, with an error in a change of substrate of 0.63 eV, against a bar of 0.40 and 1.31 for predicting no change", "least_change_taken_as_resolved": "0.65 eV"}, "hole barrier": {"bar": "missed, with an error in a change of substrate of 0.80 eV, against a bar of 0.40 and 1.71 for predicting no change", "least_change_taken_as_resolved": "0.8 eV"}}, "failed": {"a barrier's change between two metals on one substrate": "an error of 0.44 eV, against a bar of 0.40 and 0.38 for predicting no change", "work of separation": "an error in a change of 1.04 J/m², against a bar of 0.45 and 0.54 for predicting no change"}}, "known_limit": "Against measurements of liquid metals on crystals with a gap, this method's works of separation did worse than predicting no change. They are those of ideal, clean faces, and can be many times the measured ones, above all on diamond, SiC and nitrides. Our DFT code often warns that a k-mesh, which is shifted off Γ, lacks the crystal's symmetry. For 107 bulk crystals with that warning, the HSE06 gaps were within 0.1 eV of VASP's. Its effect on the slabs is untested.", "warnings": ["r²SCAN often makes a magnetic metal's moments too large, as it may Fe₄N's.", "Nothing tests how far the two crystals would react in time, or whether this interface could be grown. Other faces, endings or oxygen contents can give very different values."], "substrate": {"formula": "Al2O3", "space_group": "R-3c", "lattice_lengths_A": [4.749, 4.749, 12.952], "face": "(01-12)", "cells_in_the_ending": 1, "outer_planes_before_relaxing": "O₂, Al₂ at 0.4 Å, O₂ at 1.1 Å, Al₂ at 1.8 Å", "on_the_relaxed_bare_face": "each element's outermost atom lies at a depth of 0.0 Å for O and 0.4 Å for Al", "hse06_gap_eV": 8.2, "r2scan_rvv10_gap_without_spin_orbit_coupling_eV": 7.18, "spin_orbit_coupling_included": false, "bare_ionisation_energy_eV": 8.26, "bare_electron_affinity_eV": 0.06}, "film": {"formula": "Fe4N", "space_group": "Pm-3m", "lattice_lengths_A": [3.789, 3.789, 3.789], "face": "(111)", "cells_in_the_ending": 1, "outer_planes_before_relaxing": "Fe₄, N at 1.1 Å, Fe₄ at 2.2 Å", "on_the_relaxed_bare_face": "each element's outermost atom lies at a depth of 0.0 Å for Fe and 1.2 Å for N", "note": "The lattice lengths are the unstrained crystal's, and the bare levels the strained film's.", "bare_work_function_eV": 4.81}, "fit": "2 cells of Fe₄N(111) on 2 of Al₂O₃(01-12), with [10-1] along [01-1-1], in 48.6 Å² and 160 atoms; the film is strained by +2.3% and −4.6% in the plane and +1.2% along its normal", "values": {"electron_barrier_eV": 3.73, "hole_barrier_eV": 4.47, "work_of_separation_J_per_m2": 1.71, "shortest_distance_across_A": 1.97, "interface_dipole_eV": 1.02}, "standard_errors": {"electron_barrier_eV": 0.38, "hole_barrier_eV": 0.38, "interface_dipole_eV": 0.07, "shortest_distance_across_A": 0.03}, "definitions": {"electron_barrier_eV": "The substrate's conduction edge less the Fermi level.", "hole_barrier_eV": "The Fermi level less the substrate's valence edge.", "work_of_separation_J_per_m2": "The energy to part the interface into two relaxed slabs, with the film still strained.", "shortest_distance_across_A": "The shortest distance between an atom of the substrate and one of the film.", "interface_dipole_eV": "How far joining raises the film's levels against the substrate's, from where a common vacuum level puts them.", "standard_errors": "Rough allowances for tied endings, a field in a slab, charge in r²SCAN's bands or a semimetal's gap on the k-mesh. They aren't statistical, and leave out the method's own error."}, "search": ["the learned potential PET-MAD, with D3's dispersion, relaxed 32 placings of 2 pairs of endings, and has a work of separation of 2.53 J/m² for this one", "Al₂O₃ ends, before relaxing and in one cell of its face, in O₂, Al₂ at 0.4 Å, O₂ at 1.1 Å, Al₂ at 1.8 Å", "Fe₄N ends, before relaxing and in one cell of its face, in Fe₄, N at 1.1 Å, Fe₄ at 2.2 Å", "the potential has no spin, and was given Cr in place of Fe", "in the search, magnetic Fe₄N kept its bulk's structure throughout"], "other_endings": ["in the same DFT with Fe₄N ending in N, Fe₄ at 1.1 Å, N at 2.2 Å, which ranks 0.05 J/m² behind: electron barrier 4.49 eV, hole barrier 3.71 eV, dipole +1.17 eV and work of separation 1.70 J/m², with a bare work function of 5.72 eV for Fe₄N and N–Al nearest across (its joined cell's furthest atom, of Fe, moved 0.65 Å)", "another pair of endings ties with the first, in this ranking or in the potential's alone, so its values could have come first"], "bonding": "shortest distance across 1.97 Å (Fe–O, the film's atom first); contacts within 1.17 times their covalent radii and 0.7 Å of both atoms' shortest: Fe–O 8.2 per nm² at 1.97–2.02 Å, Fe–Al 8.2 per nm² at 2.63–2.95 Å", "magnetism": ["bulk Fe₄N is ferromagnetic, with 2.7 to 3.1 µB on Fe and 10.9 µB for each formula unit, which came lowest from 6 collinear starts in VASP's r²SCAN before it was relaxed, by 132 meV for each magnetic atom; longer and non-collinear orders weren't tried, and the real crystal's may differ", "in our DFT code's spheres, which differ from VASP's, its magnetic atoms nearest the interface have 2.6 to 3.0 µB on Fe, against 2.7 to 3.1 µB on Fe at the bare face; inside the slab they have 2.4 to 3.1 µB on Fe", "with spins started as in the bulk, the joined cell has 132.6 µB, and its parts 133.6"], "moments_of_the_structures_atoms_bohr_magnetons": [0.0, 0.0, -0.0, -0.0, -0.0, 0.0, 0.0, -0.0, -0.0, 0.0, 0.0, -0.0, 0.0, -0.0, 0.0, 0.0, 0.0, -0.0, -0.0, -0.0, -0.0, -0.0, -0.0, -0.0, -0.0, -0.0, -0.0, -0.0, -0.0, 0.0, -0.0, -0.0, -0.0, -0.0, 0.0, 0.0, 0.0, 0.0, -0.0, -0.0, 0.0, 0.0, 0.0, 0.0, -0.01, -0.01, -0.01, -0.01, 0.02, 0.04, 0.0, 0.0, -0.0, -0.0, 0.0, 0.0, -0.0, -0.0, -0.0, 0.0, 0.0, -0.0, 0.0, 0.0, 0.0, 0.0, -0.0, 0.0, 0.0, -0.0, -0.0, -0.0, -0.0, 0.0, -0.0, -0.0, -0.0, 0.0, 0.0, 0.0, -0.0, -0.0, -0.0, -0.0, 0.0, 0.0, 0.0, 0.0, -0.0, -0.0, 0.0, 0.0, 0.0, 0.0, -0.01, -0.01, -0.01, -0.01, 0.04, 0.04, 0.16, 3.23, 2.56, 2.67, 2.56, 0.1, 3.09, 2.47, 2.57, 2.46, 0.07, 3.1, 2.43, 2.56, 2.44, 0.07, 3.1, 2.46, 2.5, 2.47, 0.07, 3.07, 2.39, 2.53, 2.46, 0.04, 2.98, 2.91, 2.64, 2.74, 0.16, 3.23, 2.56, 2.67, 2.56, 0.1, 3.09, 2.46, 2.57, 2.47, 0.07, 3.1, 2.44, 2.57, 2.43, 0.07, 3.1, 2.46, 2.52, 2.47, 0.07, 3.07, 2.44, 2.52, 2.41, 0.05, 2.99, 2.82, 2.64, 2.83], "structure": {"cell_A": [[0.0, 5.115, 0.0], [-9.498, 0.0, 0.0], [0.0, 0.0, 43.2]], "symbols": "O O Al Al O O Al Al O O O O Al Al O O Al Al O O O O Al Al O O Al Al O O O O Al Al O O Al Al O O O O Al Al O O Al Al O O O O Al Al O O Al Al O O O O Al Al O O Al Al O O O O Al Al O O Al Al O O O O Al Al O O Al Al O O O O Al Al O O Al Al O O N Fe Fe Fe Fe N Fe Fe Fe Fe N Fe Fe Fe Fe N Fe Fe Fe Fe N Fe Fe Fe Fe N Fe Fe Fe Fe N Fe Fe Fe Fe N Fe Fe Fe Fe N Fe Fe Fe Fe N Fe Fe Fe Fe N Fe Fe Fe Fe N Fe Fe Fe Fe", "substrate_atoms": 100, "positions_from_the_learned_potential_A": [[-1.61, 1.02, 6.54], [-0.77, 3.57, 6.54], [-0.13, 0.12, 6.95], [-2.24, 2.68, 6.95], [-3.3, 4.15, 7.45], [-3.82, 1.6, 7.45], [-2.39, 0.47, 8.23], [-4.73, 3.03, 8.23], [-0.73, 4.85, 8.68], [-1.64, 2.29, 8.68], [-4.01, 3.12, 9.95], [-3.11, 0.56, 9.95], [-2.37, 2.35, 10.34], [-0.0, 4.91, 10.34], [-0.92, 1.23, 11.05], [-1.45, 3.79, 11.05], [-4.75, 2.68, 11.76], [-2.37, 0.12, 11.76], [-3.1, 1.91, 12.11], [-4.02, 4.47, 12.11], [-1.65, 0.21, 13.46], [-0.73, 2.76, 13.46], [-0.0, 4.55, 13.81], [-2.37, 2.0, 13.81], [-3.29, 3.44, 14.52], [-3.83, 0.88, 14.52], [-2.37, 4.88, 15.23], [-4.75, 2.32, 15.23], [-0.73, 4.11, 15.58], [-1.65, 1.56, 15.58], [-4.02, 2.41, 16.93], [-3.1, 4.97, 16.93], [-2.37, 1.64, 17.28], [-0.0, 4.2, 17.28], [-0.92, 0.53, 17.99], [-1.46, 3.09, 17.99], [-4.74, 1.97, 18.69], [-2.38, 4.53, 18.69], [-3.1, 1.2, 19.07], [-4.02, 3.76, 19.07], [-1.66, 4.6, 20.38], [-0.72, 2.05, 20.38], [-0.02, 3.84, 20.77], [-2.35, 1.28, 20.77], [-3.31, 2.69, 21.52], [-3.82, 0.14, 21.51], [-2.37, 4.18, 22.18], [-4.76, 1.62, 22.17], [-0.78, 3.37, 22.48], [-1.59, 0.81, 22.47], [-6.36, 1.02, 6.54], [-5.51, 3.57, 6.54], [-4.88, 0.12, 6.95], [-6.99, 2.68, 6.95], [-8.05, 4.15, 7.45], [-8.57, 1.6, 7.45], [-7.14, 0.47, 8.23], [-9.48, 3.03, 8.23], [-5.48, 4.85, 8.68], [-6.39, 2.29, 8.68], [-8.76, 3.12, 9.95], [-7.86, 0.56, 9.95], [-7.12, 2.35, 10.34], [-4.75, 4.91, 10.34], [-5.67, 1.23, 11.05], [-6.2, 3.79, 11.05], [-9.5, 2.68, 11.76], [-7.12, 0.12, 11.76], [-7.85, 1.91, 12.11], [-8.77, 4.47, 12.11], [-6.4, 0.21, 13.46], [-5.48, 2.76, 13.46], [-4.75, 4.55, 13.81], [-7.12, 2.0, 13.81], [-8.04, 3.44, 14.52], [-8.58, 0.88, 14.52], [-7.12, 4.88, 15.23], [-9.5, 2.32, 15.23], [-5.48, 4.11, 15.58], [-6.4, 1.56, 15.58], [-8.77, 2.41, 16.93], [-7.85, 4.97, 16.93], [-7.12, 1.64, 17.28], [-4.75, 4.2, 17.28], [-5.67, 0.53, 17.99], [-6.21, 3.09, 17.99], [-9.5, 1.97, 18.69], [-7.13, 4.53, 18.69], [-7.85, 1.2, 19.07], [-8.77, 3.76, 19.07], [-6.41, 4.6, 20.38], [-5.47, 2.05, 20.38], [-4.77, 3.84, 20.76], [-7.1, 1.29, 20.76], [-8.05, 2.7, 21.51], [-8.57, 0.13, 21.52], [-7.11, 4.18, 22.17], [-0.01, 1.62, 22.18], [-5.53, 3.37, 22.47], [-6.34, 0.81, 22.47], [-0.41, 4.85, 36.66], [-1.99, 2.29, 35.55], [-9.11, 3.57, 35.55], [-1.99, 4.85, 35.55], [-9.11, 1.01, 35.55], [-3.57, 4.85, 34.45], [-0.41, 4.85, 33.34], [-2.78, 3.57, 33.34], [-0.41, 2.29, 33.34], [-2.78, 1.01, 33.34], [-1.99, 2.29, 32.23], [-3.57, 4.85, 31.12], [-1.2, 1.01, 31.12], [-3.57, 2.29, 31.12], [-1.2, 3.57, 31.12], [-0.41, 4.85, 30.02], [-1.99, 2.29, 28.91], [-9.11, 3.57, 28.91], [-1.99, 4.85, 28.91], [-9.11, 1.01, 28.91], [-3.57, 4.85, 27.8], [-0.41, 4.85, 26.7], [-2.78, 3.57, 26.7], [-0.41, 2.29, 26.7], [-2.78, 1.01, 26.7], [-1.99, 2.29, 25.59], [-3.57, 4.85, 24.48], [-1.2, 1.01, 24.48], [-3.57, 2.29, 24.48], [-1.2, 3.57, 24.48], [-5.16, 2.29, 36.66], [-6.74, 4.85, 35.55], [-4.37, 1.01, 35.55], [-6.74, 2.29, 35.55], [-4.37, 3.57, 35.55], [-8.32, 2.29, 34.45], [-5.16, 2.29, 33.34], [-7.53, 1.01, 33.34], [-5.16, 4.85, 33.34], [-7.53, 3.57, 33.34], [-6.74, 4.85, 32.23], [-8.32, 2.29, 31.12], [-5.95, 3.57, 31.12], [-8.32, 4.85, 31.12], [-5.95, 1.01, 31.12], [-5.16, 2.29, 30.02], [-6.74, 4.85, 28.91], [-4.37, 1.01, 28.91], [-6.74, 2.29, 28.91], [-4.37, 3.57, 28.91], [-8.32, 2.29, 27.8], [-5.16, 2.29, 26.7], [-7.53, 1.01, 26.7], [-5.16, 4.85, 26.7], [-7.53, 3.57, 26.7], [-6.74, 4.85, 25.59], [-8.32, 2.29, 24.48], [-5.95, 3.57, 24.48], [-8.32, 4.85, 24.48], [-5.95, 1.01, 24.48]], "relaxed_positions_A": [[-1.61, 1.02, 6.54], [-0.77, 3.57, 6.54], [-0.13, 0.12, 6.95], [-2.24, 2.68, 6.95], [-3.3, 4.15, 7.45], [-3.82, 1.6, 7.45], [-2.39, 0.47, 8.23], [-4.73, 3.03, 8.23], [-0.73, 4.85, 8.68], [-1.64, 2.29, 8.68], [-4.01, 3.12, 9.95], [-3.11, 0.56, 9.95], [-2.37, 2.35, 10.34], [-0.0, 4.91, 10.34], [-0.92, 1.23, 11.05], [-1.45, 3.79, 11.05], [-4.75, 2.68, 11.76], [-2.37, 0.12, 11.76], [-3.1, 1.91, 12.11], [-4.02, 4.47, 12.11], [-1.65, 0.21, 13.46], [-0.73, 2.76, 13.46], [0.0, 4.55, 13.81], [-2.37, 2.0, 13.81], [-3.29, 3.44, 14.52], [-3.83, 0.88, 14.52], [-2.37, 4.88, 15.23], [-4.75, 2.32, 15.23], [-0.73, 4.11, 15.58], [-1.65, 1.56, 15.58], [-4.02, 2.41, 16.93], [-3.1, 4.97, 16.93], [-2.37, 1.64, 17.28], [0.0, 4.2, 17.28], [-0.92, 0.53, 17.98], [-1.45, 3.08, 17.99], [-4.75, 1.97, 18.7], [-2.38, 4.52, 18.69], [-3.1, 1.2, 19.07], [-4.02, 3.76, 19.07], [-1.66, 4.59, 20.38], [-0.71, 2.03, 20.38], [-0.02, 3.83, 20.76], [-2.36, 1.28, 20.77], [-3.3, 2.71, 21.54], [-3.81, 0.15, 21.53], [-2.37, 4.2, 22.17], [-4.74, 1.64, 22.23], [-0.81, 3.32, 22.47], [-1.56, 0.77, 22.49], [-6.36, 1.02, 6.54], [-5.51, 3.57, 6.54], [-4.88, 0.12, 6.95], [-6.99, 2.68, 6.95], [-8.05, 4.15, 7.45], [-8.57, 1.6, 7.45], [-7.14, 0.47, 8.23], [-9.48, 3.03, 8.23], [-5.48, 4.85, 8.68], [-6.39, 2.29, 8.68], [-8.76, 3.12, 9.95], [-7.86, 0.56, 9.95], [-7.12, 2.35, 10.34], [-4.75, 4.91, 10.34], [-5.67, 1.23, 11.05], [-6.2, 3.79, 11.05], [-9.5, 2.68, 11.76], [-7.12, 0.12, 11.76], [-7.85, 1.91, 12.11], [-8.77, 4.47, 12.11], [-6.4, 0.21, 13.46], [-5.48, 2.76, 13.46], [-4.75, 4.55, 13.81], [-7.12, 2.0, 13.81], [-8.04, 3.44, 14.52], [-8.58, 0.88, 14.52], [-7.12, 4.88, 15.23], [-9.5, 2.32, 15.23], [-5.48, 4.11, 15.58], [-6.4, 1.56, 15.58], [-8.77, 2.41, 16.93], [-7.85, 4.97, 16.93], [-7.12, 1.64, 17.28], [-4.75, 4.2, 17.28], [-5.67, 0.53, 17.99], [-6.2, 3.08, 17.99], [-9.49, 1.96, 18.69], [-7.12, 4.53, 18.7], [-7.85, 1.2, 19.07], [-8.77, 3.76, 19.07], [-6.4, 4.6, 20.38], [-5.46, 2.05, 20.39], [-4.77, 3.84, 20.78], [-7.09, 1.28, 20.77], [-8.06, 2.7, 21.53], [-8.57, 0.14, 21.52], [-7.13, 4.2, 22.18], [0.0, 1.62, 22.17], [-5.55, 3.36, 22.49], [-6.33, 0.78, 22.48], [-0.37, 4.6, 36.81], [-1.96, 2.05, 35.7], [-9.08, 3.32, 35.7], [-1.96, 4.6, 35.7], [-9.08, 0.77, 35.7], [-3.54, 4.6, 34.59], [-0.37, 4.6, 33.48], [-2.75, 3.32, 33.48], [-0.37, 2.05, 33.48], [-2.75, 0.77, 33.48], [-1.96, 2.05, 32.38], [-3.54, 4.6, 31.27], [-1.16, 0.77, 31.27], [-3.54, 2.05, 31.27], [-1.16, 3.32, 31.27], [-0.37, 4.6, 30.16], [-1.92, 2.07, 29.05], [-9.08, 3.27, 29.05], [-1.93, 4.63, 29.06], [-9.04, 0.71, 29.0], [-3.48, 4.61, 27.92], [-0.3, 4.52, 26.82], [-2.6, 3.31, 26.83], [-0.26, 1.94, 26.69], [-2.57, 0.78, 26.87], [-1.88, 2.05, 25.61], [-3.55, 4.36, 24.81], [-1.2, 0.57, 24.46], [-3.65, 1.74, 24.87], [-1.01, 3.31, 24.42], [-5.12, 2.05, 36.81], [-6.7, 4.6, 35.7], [-4.33, 0.77, 35.7], [-6.7, 2.05, 35.7], [-4.33, 3.32, 35.7], [-8.29, 2.05, 34.59], [-5.12, 2.05, 33.48], [-7.5, 0.77, 33.48], [-5.12, 4.6, 33.48], [-7.5, 3.32, 33.48], [-6.7, 4.6, 32.38], [-8.29, 2.05, 31.27], [-5.91, 3.32, 31.27], [-8.29, 4.6, 31.27], [-5.91, 0.77, 31.27], [-5.12, 2.05, 30.16], [-6.67, 4.58, 29.06], [-4.28, 0.82, 29.02], [-6.69, 2.02, 29.06], [-4.32, 3.37, 29.05], [-8.25, 2.04, 27.91], [-5.05, 2.14, 26.84], [-7.33, 0.79, 26.86], [-5.02, 4.7, 26.75], [-7.38, 3.36, 26.86], [-6.62, 4.62, 25.66], [-8.26, 2.31, 24.76], [-5.79, 3.3, 24.48], [-8.35, 4.89, 24.84], [-5.91, 0.88, 24.46]], "largest_force_eV_per_A": 0.07}, "run_times": ["structure search with the learned potential PET-MAD and D3 (160 atoms): 311 s on 16 vCPUs (Intel Xeon).", "r²SCAN+rVV10 potentials and edges of a bulk crystal in our DFT code (10 atoms): 8 s on 16 vCPUs (AMD EPYC).", "HSE06 band edges of a bulk crystal in our DFT code (10 atoms): 20 s on 16 vCPUs (Intel Xeon).", "r²SCAN+rVV10 relaxation of a slab in our DFT code, 8 runs (60 to 160 atoms): 146 to 3,890 s each on 16 vCPUs (AMD EPYC, Intel Xeon).", "r²SCAN+rVV10 single point of a slab in our DFT code, 2 runs (160 atoms): 337 to 448 s each on 60 vCPUs (Intel Xeon).", "r²SCAN+rVV10 single point of a slab in our DFT code, 3 runs (60 to 100 atoms): 54 to 267 s each on 16 vCPUs (AMD EPYC, Intel Xeon)."]}